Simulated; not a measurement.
{"reaction": "B(CH3)3 + GeH2 → CH3B(CH3)GeH2CH3", "what": "Insertion in the gas: GeH2 inserts into the B–CH3 bond.", "about": "One reaction of two uncharged molecules in the gas. The first is a precursor for atomic layer or chemical vapour deposition, a fragment of one or the product of its earlier exchanges, and the other a co-reactant, etchant, by-product or radical that it may meet. Such reactions run where doses overlap, and are only analogues of those on a surface. The reaction was listed by rule, so the same pair may react faster in another way, and its molecules may never have been made. Each is taken as a monomer, though some, such as BH3 and many of Al's, dimerise. Formulas show which atoms are joined, and no multiple bonds.", "method": {"program": "PySCF 2.15.1, in Gaussian basis sets with density fitting. Elements beyond Kr have scalar-relativistic core potentials, and lighter ones no relativity.", "search": "The learned potential OrbMol-v2 searched each molecule's shapes, conformers and spins. It sought the path from random guesses with the bonds half made, and by drawing the free molecules together, and followed each saddle down on both sides. Isomers of one complex are taken to interconvert freely.", "structures": "The lowest few forms of each molecule and the lowest path's saddles were relaxed in ωB97X-D3(BJ), in def2-TZVP with def2-SVP on C and H. So were that path's intermediates, and the reactants' complex and the deepest one where the potential binds them by over 34 kJ/mol, in one whole spin. That functional also gave the harmonic vibrations (by finite differences), the dipoles, the Mayer bond orders and the Hirshfeld charges, whose free atoms are spherical, spin-restricted Hartree–Fock ones.", "energies": "Single points on those structures in def2-TZVPD, with no counterpoise correction. ωB97M-V is the main method, and each molecule has the spin that is lowest in it. Open shells are unrestricted, and so is a singlet saddle, pair's complex or molecule with a partly filled d shell, where ωB97X-D3(BJ) finds that lower. Those states were tested for stability only in that functional, from which the others start. The d⁰ molecules of Cr, Ru and Os were tested too, unless a doubt says otherwise, but are taken as open shells only where all four functionals prefer that by 8 kJ/mol or more, since exact exchange favours it. Other singlet molecules are restricted and untested. r²SCAN has no exact exchange, and usually puts barriers too low. Spin–orbit coupling is left out, but for the levels of free O, OH and halogen atoms, which are from separate first-order PBE0 runs in our DFT code.", "CCSD(T)": "On restricted Hartree–Fock orbitals with a frozen core, in def2-TZVPP, plus MP2's change on going to def2-QZVPP. It isn't extrapolated to a complete basis. Transition metals' outer s and p shells, and the d shells of Ga to Br and In to I, are correlated in these valence bases with no counterpoise correction, which overbinds their saddles and complexes (by up to 26 kJ/mol, or 39%, in a few tests in MP2).", "thermal_terms": "Ideal gases at 1 bar, of rigid rotors with unscaled harmonic vibrations, each in one conformer. The entropy of modes under about 100 cm⁻¹ is damped by Grimme's formula. All the methods share these terms."}, "known_errors": ["Against measurements on small molecules, ωB97M-V missed three of our five marks. Its reaction enthalpies are off by 7 kJ/mol on average (8%) in 27 cases with no transition metal, which passed, and by 20 (24%) in 14 with one, which missed. Its 16 rates of abstraction are off threefold on average, which passed. Its 12 other rates are off twentyfold, and their changes between like cases by 106%, which missed. The worst are its only two of transition metals: Ti(NMe2)4 with NH3 is ten million times too slow, for no known reason, and Fe(CO)4 with H2, which changes spin, 20,000 times too fast. Its 20 activation energies are off by 7 kJ/mol (42%), which missed. In that order CCSD(T), which lacks that Ti case, is off by 6%, 16%, elevenfold, eightfold and 21%. Four more cases have no calculated rate. Nearly all the rates are of silanes and germanes, and none is of Mo, W, Ru, Rh or Ir, nor of an exchange between centres, a silylation, an addition to an oxo or a transfer of O.", "In 47 random cases with a rate, most of them small, a separate search from other random starts gave one over ten times higher in 1 (2%), by 300,000 times, and over ten times lower in 2.", "DFT refines only the potential's lowest saddle for a stage, unless that fails. "], "molecules": {"B(CH3)3": {"spin": "singlet", "reacting_bonds": ["B–C 1.58 Å, order 1.19"], "charges_e": ["B +0.20"], "dipole_D": 0.02, "symmetry_number": 6}, "GeH2": {"spin": "singlet", "dipole_D": 0.05, "symmetry_number": 2}, "CH3B(CH3)GeH2CH3": {"spin": "singlet", "reacting_bonds": ["B–Ge 2.07 Å, order 0.99", "Ge–C 1.96 Å, order 1.07"], "charges_e": ["B +0.12", "Ge +0.21"], "dipole_D": 1.32, "symmetry_number": 1}}, "the_parted_bond_in_the_product": "B–C 3.38 Å, order 0.00", "reaction_enthalpy_at_298_K_kJ_mol": {"ωB97M-V": -117.7, "PW6B95-D3(BJ)": -120.4, "PBE0-D3(BJ)": -137.4, "r²SCAN-D4": -141.0, "CCSD(T)": -135.2, "range": "23.3 kJ/mol, 18% of their mean size", "signs": "agree"}, "of_which_zero_point_kJ_mol": 13.5, "reaction_entropy_at_298_K_J_mol_K": -140.0, "ωB97M-V_reaction_free_energy_at_1_bar_kJ_mol": {"100 °C": -65.5, "200 °C": -51.7, "300 °C": -38.2, "400 °C": -24.9}, "doubts": ["A single product has to lose its energy in collisions, so at a reactor's low pressure the rate can be far lower, or the product may fall apart in another way.", "Some of these results are doubtful; see the notes after them."], "notes_on_the_results": {"doubts": ["Its highest saddle lies below the free reactants in electronic energy, where transition-state theory overstates the rate."]}, "run_times": ["search over shapes, conformers and spins, with the learned potential OrbMol-v2, 3 runs (3 to 16 atoms): 9 to 29 s each on 4 vCPUs (AMD EPYC, Intel Xeon).", "ωB97X-D3(BJ) relaxations and vibrations, and single points in four functionals, in PySCF, 2 runs (3 to 13 atoms): 19 to 238 s each on 4 vCPUs (AMD EPYC).", "ωB97X-D3(BJ) relaxations and vibrations, and single points in four functionals, in PySCF (16 atoms): 576 s on 8 vCPUs (AMD EPYC).", "search for a reaction's path, with the learned potential OrbMol-v2, 2 runs (16 atoms): 580 to 940 s each on 16 vCPUs (AMD EPYC).", "ωB97X-D3(BJ) single points along a path, in PySCF (16 atoms): 125 s on 8 vCPUs (AMD EPYC).", "ωB97X-D3(BJ) saddle search and vibrations, and single points in four functionals, in PySCF (16 atoms): 603 s on 8 vCPUs (AMD EPYC).", "ωB97X-D3(BJ) relaxation of a complex, its vibrations, and single points in four functionals, in PySCF (16 atoms): 486 s on 8 vCPUs (AMD EPYC).", "CCSD(T) in a triple-zeta basis, and MP2 in that and a quadruple-zeta one, in PySCF, 2 runs (16 atoms): 842 to 2,289 s each on 16 vCPUs (AMD EPYC).", "CCSD(T) in a triple-zeta basis, and MP2 in that and a quadruple-zeta one, in PySCF (13 atoms): 343 s on 8 vCPUs (AMD EPYC).", "CCSD(T) in a triple-zeta basis, and MP2 in that and a quadruple-zeta one, in PySCF (3 atoms): 7 s on 4 vCPUs (AMD EPYC)."]}